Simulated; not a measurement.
{"formula": "YNi3Si", "space_group": "P4mm", "property": "orbital make-up of the electronic states", "method": {"name": "r²SCAN, with Löwdin's projections of the states", "program": "our DFT code", "known_error": "In our tests on 61 crystals, our DFT code and VASP agreed within 0.05 eV on a centre and 1 point on a share nine times in ten, but another choice of orbitals often changes a share by 10 to 60% of itself, and typically moves a centre by 0.1 eV, or by 0.3 for an early metal's d and 0.7 for a metal's p."}, "notes": ["Our DFT code projects the states on free atoms' orbitals, made orthogonal by Löwdin's method, and our own script averages over energy, so counts and shares are approximate.", "A shell's centre is the mean energy of the middle 80% of its filled states, over all its element's atoms, and its marks are the means around their 10% and 90% points. Its count includes its share of the bonds, so a formally empty shell has one too.", "Energies are from the Fermi level, and states are counted down to −12 eV, or −17 for Y 4d and Si 3p. A shell may have gaps between its marks, so its centre is a mean and needn't be a level. Weight in a distant band can pull a mark far out, and the centre too.", "Densities of states are of both spins, and are converged to about 5%, except beside narrow peaks and in dips. Those at the Fermi level are averaged over about 0.1 eV, so beside a steep edge they take in its tail.", "The rest of the states lies in shells that aren't named, such as most elements' outer s, or in no orbital, as between the atoms. Most metals' empty p shells aren't projected on, so their neighbours' counts and shares take in part of that weight.", "The d shell of Y is wide enough to take in part of the neighbours' states, so its weight in the filled states and at the Fermi level can be too high."], "values": {"filled_shells": {"Y 4d": {"electrons_per_atom": 2.2, "centre_eV": -2.77, "lower_mark_eV": -6.4, "upper_mark_eV": -0.6}, "Ni 3d": {"electrons_per_atom": 8.9, "centre_eV": -2.11, "lower_mark_eV": -3.6, "upper_mark_eV": -0.9}, "Si 3p": {"electrons_per_atom": 3.1, "centre_eV": -3.91, "lower_mark_eV": -5.7, "upper_mark_eV": -1.2}}, "states_at_the_fermi_level_per_eV_per_atom": 0.68, "mean_states_per_eV_per_atom_in_ranges_from_the_fermi_level": {"−1.5 to 0 eV": 1.29, "−0.3 to 0 eV": 0.61, "0 to 0.3 eV": 0.67, "0 to 1.5 eV": 0.57}, "shares_at_the_fermi_level_percent": {"Ni 3d": 57, "Y 4d": 15, "Si 3p": 14, "the rest": 14}, "states_at_the_fermi_level_per_eV_per_atom_of_its_element": {"Y 4d": 0.52, "Ni 3d": 0.65, "Si 3p": 0.46}}, "structure": {"cell": {"a": 3.84, "c": 4.896}, "sites": [["Y", "1a", 0, 0, 0], ["Ni", "1b", 0.5, 0.5, 0.1855], ["Ni", "2c", 0.5, 0, 0.4856], ["Si", "1b", 0.5, 0.5, 0.7301]], "relaxed_in": "r²SCAN", "starting_structure": "a guess, made by putting other elements into a structure that a learned potential had relaxed, and scaling its cell"}, "ground_state": {"method": "r²SCAN", "program": "our DFT code", "energy_above_hull_meV_per_atom": 62, "magnetic_order": "none"}, "notes_on_the_results": {"notes": ["Within 1.5 eV of the Fermi level the density of states, per eV and atom and averaged over about 0.1 eV, is highest (2.82) at −1.35 eV. Within 1.5 eV of the Fermi level it is lowest (0.41) at −0.40 eV."]}, "run_times": {"this_property": ["Our DFT code, r²SCAN single point with density of states (5 atoms, 567 k-points, 4,046-point k-mesh for the density of states): 49 s on 4 vCPUs (AMD EPYC)."]}}